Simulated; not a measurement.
{"series": "On Co(0001) with an adatom, one Co atom takes one Me₂amd after another", "what_changes": "their number", "about": "These values are gathered from the members' own records, and the series may have further members that aren't given here. A pair of members is compared in the methods that have both. The methods disagree on it if two put it in opposite orders, each by more than any stated margin, and it's otherwise too close to tell if one is within that margin. Signs are counted likewise. A percentage is null where the mean size is within the margin. Agreement between methods doesn't show that they're right.", "quantities": [{"quantity": "the energy to take up the last ligand from its acid, in eV", "methods_and_checks": ["A model of a step in thermal atomic layer etching. Materials and reagents are varied systematically, so this pair needn't be a known or workable etch. Each value is the energy of its equation's right side less the left, so a large positive one is a very unfavourable step. What isn't in square brackets is a gas. Each gas is the one written molecule, though some would condense or form dimers, as those of Al and Ga do strongly. Plane-wave PAW DFT, with no zero-point terms. Learned potentials proposed the structures, r²SCAN+rVV10 converged them, and any other method is a single point on those. RPBE has no dispersion term, so can put a state that dispersion binds, as it does a large adsorbed molecule, far too high. This sort of step hasn't been checked against measurements on surfaces."], "members": [{"member": "1", "note": "[surface] + H(Me₂amd) → [Co with 1 Me₂amd] + 0.5 H₂. Me₂amd is N,N'-dimethylacetamidinate. By a learned potential, the surface with 1 Me₂amd on its Co atom is metastable by about 0.5 eV.", "r²SCAN+rVV10": -1.79, "rev-vdW-DF2": -1.46, "RPBE": -0.08}, {"member": "2", "note": "[Co with 1 Me₂amd] + H(Me₂amd) → [Co with 2 Me₂amd] + 0.5 H₂. Me₂amd is N,N'-dimethylacetamidinate. By a learned potential, the surface with 2 Me₂amd on its Co atom is metastable by about 0.6 eV.", "r²SCAN+rVV10": -1.82, "rev-vdW-DF2": -1.76, "RPBE": -0.24}], "agreement": {"margin": 0.03, "rev-vdW-DF2 against r²SCAN+rVV10": {"on_each_member's_sign": {"agree": 2, "disagree": 0}, "on_each_pair's_order": {"agree": 0, "disagree": 0, "too_close_to_tell": 1}, "mean_difference": 0.195, "mean_absolute_difference_as_percent_of_the_mean_size": 10.8, "mean_absolute_difference_in_changes_between_members_as_percent_of_their_mean_size": 900.0}, "RPBE against r²SCAN+rVV10": {"on_each_member's_sign": {"agree": 2, "disagree": 0}, "on_each_pair's_order": {"agree": 0, "disagree": 0, "too_close_to_tell": 1}, "mean_difference": 1.65, "mean_absolute_difference_as_percent_of_the_mean_size": 91.1, "mean_absolute_difference_in_changes_between_members_as_percent_of_their_mean_size": 433.3}}}, {"quantity": "the energy for the atom to leave with its ligands, in eV", "methods_and_checks": ["A model of a step in thermal atomic layer etching. Materials and reagents are varied systematically, so this pair needn't be a known or workable etch. Each value is the energy of its equation's right side less the left, so a large positive one is a very unfavourable step. What isn't in square brackets is a gas. Each gas is the one written molecule, though some would condense or form dimers, as those of Al and Ga do strongly. Plane-wave PAW DFT, with no zero-point terms. Learned potentials proposed the structures, r²SCAN+rVV10 converged them, and any other method is a single point on those. RPBE has no dispersion term, so can put a state that dispersion binds, as it does a large adsorbed molecule, far too high. This sort of step hasn't been checked against measurements on surfaces."], "members": [{"member": "1", "note": "[Co with 1 Me₂amd] → [flat surface] + Co(Me₂amd). By a learned potential, the surface with 1 Me₂amd on its Co atom is metastable by about 0.5 eV.", "r²SCAN+rVV10": 4.7, "rev-vdW-DF2": 4.29, "RPBE": 2.65}, {"member": "2", "note": "[Co with 2 Me₂amd] → [flat surface] + Co(Me₂amd)₂. In r²SCAN+rVV10 another spin of Co(Me₂amd)₂ lies within 0.3 eV, which the other methods didn't calculate and may prefer. By a learned potential, the surface with 2 Me₂amd on its Co atom is metastable by about 0.6 eV.", "r²SCAN+rVV10": 4.29, "rev-vdW-DF2": 3.71, "RPBE": 1.07}], "agreement": {"margin": 0.03, "all methods but RPBE": {"on_each_member's_sign": {"agree": 2, "disagree": 0}, "on_each_pair's_order": {"agree": 1, "disagree": 0}}, "all methods": {"on_each_member's_sign": {"agree": 2, "disagree": 0}, "on_each_pair's_order": {"agree": 1, "disagree": 0}}, "rev-vdW-DF2 against r²SCAN+rVV10": {"on_each_member's_sign": {"agree": 2, "disagree": 0}, "on_each_pair's_order": {"agree": 1, "disagree": 0}, "mean_difference": -0.495, "mean_absolute_difference_as_percent_of_the_mean_size": 11.0, "mean_absolute_difference_in_changes_between_members_as_percent_of_their_mean_size": 41.5}, "RPBE against r²SCAN+rVV10": {"on_each_member's_sign": {"agree": 2, "disagree": 0}, "on_each_pair's_order": {"agree": 1, "disagree": 0}, "mean_difference": -2.63, "mean_absolute_difference_as_percent_of_the_mean_size": 58.6, "mean_absolute_difference_in_changes_between_members_as_percent_of_their_mean_size": 285.4}}}, {"quantity": "the energy of the whole removal from this site, in eV", "methods_and_checks": ["A model of a step in thermal atomic layer etching. Materials and reagents are varied systematically, so this pair needn't be a known or workable etch. Each value is the energy of its equation's right side less the left, so a large positive one is a very unfavourable step. What isn't in square brackets is a gas. Each gas is the one written molecule, though some would condense or form dimers, as those of Al and Ga do strongly. Plane-wave PAW DFT, with no zero-point terms. Learned potentials proposed the structures, r²SCAN+rVV10 converged them, and any other method is a single point on those. RPBE has no dispersion term, so can put a state that dispersion binds, as it does a large adsorbed molecule, far too high. This sort of step hasn't been checked against measurements on surfaces."], "members": [{"member": "1", "note": "[surface] + H(Me₂amd) → [flat surface] + Co(Me₂amd) + 0.5 H₂.", "r²SCAN+rVV10": 2.9, "rev-vdW-DF2": 2.83, "RPBE": 2.57}, {"member": "2", "note": "[surface] + 2 H(Me₂amd) → [flat surface] + Co(Me₂amd)₂ + H₂. In r²SCAN+rVV10 another spin of Co(Me₂amd)₂ lies within 0.3 eV, which the other methods didn't calculate and may prefer.", "r²SCAN+rVV10": 0.67, "rev-vdW-DF2": 0.49, "RPBE": 0.75}], "agreement": {"margin": 0.03, "all methods but RPBE": {"on_each_member's_sign": {"agree": 2, "disagree": 0}, "on_each_pair's_order": {"agree": 1, "disagree": 0}}, "all methods": {"on_each_member's_sign": {"agree": 2, "disagree": 0}, "on_each_pair's_order": {"agree": 1, "disagree": 0}}, "rev-vdW-DF2 against r²SCAN+rVV10": {"on_each_member's_sign": {"agree": 2, "disagree": 0}, "on_each_pair's_order": {"agree": 1, "disagree": 0}, "mean_difference": -0.125, "mean_absolute_difference_as_percent_of_the_mean_size": 7.0, "mean_absolute_difference_in_changes_between_members_as_percent_of_their_mean_size": 4.9}, "RPBE against r²SCAN+rVV10": {"on_each_member's_sign": {"agree": 2, "disagree": 0}, "on_each_pair's_order": {"agree": 1, "disagree": 0}, "mean_difference": -0.125, "mean_absolute_difference_as_percent_of_the_mean_size": 11.5, "mean_absolute_difference_in_changes_between_members_as_percent_of_their_mean_size": 18.4}}}, {"quantity": "the energy of the whole removal from the bulk crystal, in eV", "methods_and_checks": ["A model of a step in thermal atomic layer etching. Materials and reagents are varied systematically, so this pair needn't be a known or workable etch. Each value is the energy of its equation's right side less the left, so a large positive one is a very unfavourable step. What isn't in square brackets is a gas. Each gas is the one written molecule, though some would condense or form dimers, as those of Al and Ga do strongly. Plane-wave PAW DFT, with no zero-point terms. Learned potentials proposed the structures, r²SCAN+rVV10 converged them, and any other method is a single point on those. RPBE has no dispersion term, so can put a state that dispersion binds, as it does a large adsorbed molecule, far too high. This sort of step hasn't been checked against measurements on surfaces."], "members": [{"member": "1", "note": "[Co's share of the crystal] + H(Me₂amd) → Co(Me₂amd) + 0.5 H₂.", "r²SCAN+rVV10": 3.76, "rev-vdW-DF2": 3.91, "RPBE": 3.42}, {"member": "2", "note": "[Co's share of the crystal] + 2 H(Me₂amd) → Co(Me₂amd)₂ + H₂. In r²SCAN+rVV10 another spin of Co(Me₂amd)₂ lies within 0.3 eV, which the other methods didn't calculate and may prefer.", "r²SCAN+rVV10": 1.53, "rev-vdW-DF2": 1.57, "RPBE": 1.6}], "agreement": {"margin": 0.03, "all methods but RPBE": {"on_each_member's_sign": {"agree": 2, "disagree": 0}, "on_each_pair's_order": {"agree": 1, "disagree": 0}}, "all methods": {"on_each_member's_sign": {"agree": 2, "disagree": 0}, "on_each_pair's_order": {"agree": 1, "disagree": 0}}, "rev-vdW-DF2 against r²SCAN+rVV10": {"on_each_member's_sign": {"agree": 2, "disagree": 0}, "on_each_pair's_order": {"agree": 1, "disagree": 0}, "mean_difference": 0.095, "mean_absolute_difference_as_percent_of_the_mean_size": 3.6, "mean_absolute_difference_in_changes_between_members_as_percent_of_their_mean_size": 4.9}, "RPBE against r²SCAN+rVV10": {"on_each_member's_sign": {"agree": 2, "disagree": 0}, "on_each_pair's_order": {"agree": 1, "disagree": 0}, "mean_difference": -0.135, "mean_absolute_difference_as_percent_of_the_mean_size": 7.8, "mean_absolute_difference_in_changes_between_members_as_percent_of_their_mean_size": 18.4}}}]}